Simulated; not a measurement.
{"reaction": "CrO2Cl2 + NH3 → Cr(NH2O)(OH)Cl2", "what": "[3+2] addition in the gas: the H–NH2 bond of NH3 splits between two oxo ligands, which reduces the Cr.", "about": "One reaction of two uncharged molecules in the gas. The first is a precursor for atomic layer or chemical vapour deposition, a fragment of one or the product of its earlier exchanges, and the other a co-reactant, etchant, by-product or radical that it may meet. Such reactions run where doses overlap, and are only analogues of those on a surface. The reaction was listed by rule, so the same pair may react faster in another way, and its molecules may never have been made. Each is taken as a monomer, though some, such as BH3 and many of Al's, dimerise. Formulas show which atoms are joined, and no multiple bonds.", "method": {"program": "PySCF 2.15.1, in Gaussian basis sets with density fitting. Elements beyond Kr have scalar-relativistic core potentials, and lighter ones no relativity.", "search": "The learned potential OrbMol-v2 searched each molecule's shapes, conformers and spins. It sought the path from random guesses with the bonds half made, and by drawing the free molecules together, and followed each saddle down on both sides. Isomers of one complex are taken to interconvert freely.", "structures": "The lowest few forms of each molecule and the lowest path's saddles were relaxed in ωB97X-D3(BJ), in def2-TZVP with def2-SVP on C and H. So were that path's intermediates, and the reactants' complex and the deepest one where the potential binds them by over 34 kJ/mol, in one whole spin. That functional also gave the harmonic vibrations (by finite differences), the dipoles, the Mayer bond orders and the Hirshfeld charges, whose free atoms are spherical, spin-restricted Hartree–Fock ones.", "energies": "Single points on those structures in def2-TZVPD, with no counterpoise correction. ωB97M-V is the main method, and each molecule has the spin that is lowest in it. Open shells are unrestricted, and so is a singlet saddle, pair's complex or molecule with a partly filled d shell, where ωB97X-D3(BJ) finds that lower. Those states were tested for stability only in that functional, from which the others start. The d⁰ molecules of Cr, Ru and Os were tested too, unless a doubt says otherwise, but are taken as open shells only where all four functionals prefer that by 8 kJ/mol or more, since exact exchange favours it. Other singlet molecules are restricted and untested. r²SCAN has no exact exchange, and usually puts barriers too low. Spin–orbit coupling is left out, but for the levels of free O, OH and halogen atoms, which are from separate first-order PBE0 runs in our DFT code.", "CCSD(T)": "On restricted Hartree–Fock orbitals with a frozen core, in def2-TZVPP, plus MP2's change on going to def2-QZVPP. It isn't extrapolated to a complete basis. Transition metals' outer s and p shells, and the d shells of Ga to Br and In to I, are correlated in these valence bases with no counterpoise correction, which overbinds their saddles and complexes (by up to 26 kJ/mol, or 39%, in a few tests in MP2).", "thermal_terms": "Ideal gases at 1 bar, of rigid rotors with unscaled harmonic vibrations, each in one conformer. The entropy of modes under about 100 cm⁻¹ is damped by Grimme's formula. All the methods share these terms.", "rates": "Transition-state theory from the free reactants over each saddle, with Eckart's tunnelling. That is in series with their meeting, as hard spheres 5 Å across, and with the products' parting, by detailed balance with such a meeting (or for a single product, with its falling apart at kT/h). They're forward rates, in the limit of high pressure, with any complex in a steady state. An error of 10 kJ/mol changes one eightfold at 300 °C. The shared entropies' error can be tenfold too, and isn't in the spread."}, "known_errors": ["Against measurements on small molecules, ωB97M-V missed three of our five marks. Its reaction enthalpies are off by 7 kJ/mol on average (8%) in 27 cases with no transition metal, which passed, and by 20 (24%) in 14 with one, which missed. Its 16 rates of abstraction are off threefold on average, which passed. Its 12 other rates are off twentyfold, and their changes between like cases by 106%, which missed. The worst are its only two of transition metals: Ti(NMe2)4 with NH3 is ten million times too slow, for no known reason, and Fe(CO)4 with H2, which changes spin, 20,000 times too fast. Its 20 activation energies are off by 7 kJ/mol (42%), which missed. In that order CCSD(T), which lacks that Ti case, is off by 6%, 16%, elevenfold, eightfold and 21%. Four more cases have no calculated rate. Nearly all the rates are of silanes and germanes, and none is of Mo, W, Ru, Rh or Ir, nor of an exchange between centres, a silylation, an addition to an oxo or a transfer of O.", "In 47 random cases with a rate, most of them small, a separate search from other random starts gave one over ten times higher in 1 (2%), by 300,000 times, and over ten times lower in 2.", "DFT refines only the potential's lowest saddle for a stage, unless that fails. "], "molecules": {"CrO2Cl2": {"spin": "singlet", "charges_e": ["Cr +0.70"], "dipole_D": 0.34, "symmetry_number": 2}, "NH3": {"spin": "singlet", "reacting_bonds": ["H–N 1.01 Å, order 1.00"], "dipole_D": 1.7, "symmetry_number": 3}, "Cr(NH2O)(OH)Cl2": {"spin": "triplet", "reacting_bonds": ["H–O 0.97 Å, order 0.92", "N–O 1.39 Å, order 0.97"], "charges_e": ["Cr +0.60", "N -0.09"], "dipole_D": 4.91, "symmetry_number": 1}}, "the_parted_bond_in_the_product": "H–N 3.66 Å, order 0.00", "reaction_enthalpy_at_298_K_kJ_mol": {"ωB97M-V": -103.3, "PW6B95-D3(BJ)": -87.6, "PBE0-D3(BJ)": -90.3, "r²SCAN-D4": 0.1, "CCSD(T)": -9.6, "range": "103.4 kJ/mol, 178% of their mean size", "signs": "too near zero to tell"}, "of_which_zero_point_kJ_mol": 11.5, "reaction_entropy_at_298_K_J_mol_K": -129.1, "ωB97M-V_reaction_free_energy_at_1_bar_kJ_mol": {"100 °C": -55.0, "200 °C": -42.0, "300 °C": -29.2, "400 °C": -16.6}, "paths": [{"whole_spin": "singlet", "tries": 192, "path": "The lowest found. A lower one may exist.", "stages": [{"saddle_between": "the reactants' complex and an intermediate that of the reacting bonds has only the old H–N and the new N–O, by descents in DFT", "imaginary_mode_cm-1": "1326i", "enthalpy_over_the_free_reactants_at_298_K_kJ_mol": {"ωB97M-V": 76.9, "PW6B95-D3(BJ)": 79.6, "PBE0-D3(BJ)": 76.3, "r²SCAN-D4": 100.3, "range": "24.0 kJ/mol, 29% of their mean size", "signs": "agree"}, "of_which_zero_point_kJ_mol": 5.5, "entropy_at_298_K_J_mol_K": -131.6, "parting": ["H–N 1.02 Å, order 0.93"], "forming": ["H–O 3.85 Å, order 0.00", "N–O 1.75 Å, order 0.56"], "other_bonds_between_the_two": ["Cr–N 3.00 Å, order 0.15"], "charge_on_the_first_reactants_atoms_e": -0.46, "spin_on_them": 0.27, "structure_Å": "Cr 0.00 0.00 0.00; Cl -0.10 -0.95 1.99; Cl 0.17 2.12 0.27; O -1.53 -0.44 -0.57; O 1.11 -0.69 -0.79; N -2.54 -1.56 0.31; H -2.04 -1.67 1.19; H -3.44 -1.09 0.38; H -2.57 -2.39 -0.27"}, {"no_saddle_in_DFT": "The potential has one between an intermediate that of the reacting bonds has only the old H–N and the new N–O and the product. DFT converged one from it, but its descents didn't reach those minima.", "electronic_energy_of_the_potentials_saddle_over_the_free_reactants_kJ_mol": {"ωB97M-V": 48.1, "PW6B95-D3(BJ)": 60.0, "PBE0-D3(BJ)": 52.5, "r²SCAN-D4": 142.4, "range": "94.3 kJ/mol, 124% of their mean size", "signs": "agree"}}], "lowest_complexes_found": [{"what": "an intermediate that of the reacting bonds has only the old H–N and the new N–O", "enthalpy_over_the_free_reactants_at_298_K_kJ_mol": {"ωB97M-V": -5.0, "PW6B95-D3(BJ)": 17.1, "PBE0-D3(BJ)": 11.7, "r²SCAN-D4": 109.1, "range": "114.1 kJ/mol, 319% of their mean size", "signs": "differ"}, "entropy_at_298_K_J_mol_K": -128.9, "parting": ["H–N 1.05 Å, order 0.87"], "forming": ["H–O 3.70 Å, order 0.00", "N–O 1.38 Å, order 1.05"], "other_bonds_between_the_two": ["Cl–H 2.05 Å, order 0.20"], "charge_on_the_first_reactants_atoms_e": -0.57}]}, {"whole_spin": "triplet", "tries": 192, "path": "The lowest found. A lower one may exist.", "stages": [{"saddle_between": "the reactants' complex and an intermediate that of the reacting bonds has only the old H–N and the new N–O, by descents in DFT", "imaginary_mode_cm-1": "479i", "enthalpy_over_the_free_reactants_at_298_K_kJ_mol": {"ωB97M-V": 84.6, "PW6B95-D3(BJ)": 86.3, "PBE0-D3(BJ)": 81.8, "r²SCAN-D4": 114.6, "CCSD(T)": 136.0, "range": "54.2 kJ/mol, 54% of their mean size", "signs": "agree"}, "of_which_zero_point_kJ_mol": 2.8, "entropy_at_298_K_J_mol_K": -117.6, "parting": ["H–N 1.02 Å, order 0.93"], "forming": ["H–O 3.77 Å, order 0.00", "N–O 1.88 Å, order 0.45"], "charge_on_the_first_reactants_atoms_e": -0.49, "spin_on_them": 1.49, "structure_Å": "Cr 0.00 0.00 0.00; Cl -1.74 -0.19 1.34; Cl 1.25 1.49 0.92; O -0.68 0.61 -1.41; O 0.73 -1.35 -0.08; N -2.48 0.14 -1.69; H -2.74 -0.02 -0.71; H -2.81 0.99 -2.13; H -2.42 -0.68 -2.28"}, {"saddle_between": "an intermediate that of the reacting bonds has only the old H–N and the new N–O and the product, by descents in DFT", "imaginary_mode_cm-1": "1179i", "enthalpy_over_the_free_reactants_at_298_K_kJ_mol": {"ωB97M-V": -7.9, "PW6B95-D3(BJ)": 8.8, "PBE0-D3(BJ)": -0.9, "r²SCAN-D4": 87.0, "CCSD(T)": 80.7, "range": "94.9 kJ/mol, 256% of their mean size", "signs": "differ"}, "of_which_zero_point_kJ_mol": 2.6, "entropy_at_298_K_J_mol_K": -138.4, "parting": ["H–N 1.24 Å, order 0.56"], "forming": ["H–O 1.27 Å, order 0.42", "N–O 1.40 Å, order 0.99"], "charge_on_the_first_reactants_atoms_e": -0.46, "spin_on_them": 1.96, "structure_Å": "Cr 0.00 0.00 0.00; Cl -1.60 -1.37 0.39; Cl 1.01 0.95 1.63; O -0.77 1.38 -0.97; O 0.96 -0.41 -1.27; N -0.21 1.43 -2.25; H 0.57 0.48 -2.09; H -0.95 1.31 -2.94; H 0.22 2.35 -2.38"}]}], "rates": {"whole_spin": "singlet", "°C": [100, 200, 300, 400], "log10_rate_constant_cm3_per_molecule_and_s": {"ωB97M-V": [-23.5, -21.3, -19.8, -18.7], "PW6B95-D3(BJ)": [-23.9, -21.6, -20.1, -18.9], "PBE0-D3(BJ)": [-23.4, -21.3, -19.8, -18.7], "r²SCAN-D4": [-26.8, -23.9, -22.0, -20.5], "range": [3.4, 2.6, 2.2, 1.8]}, "ωB97M-V_log10_chance_per_collision": [-14.3, -12.1, -10.7, -9.6], "ωB97M-V_limited_at_300_°C_by": "a saddle", "ωB97M-V_tunnelling_factor_at_the_highest_saddle": [3.8, 2.2, 1.7, 1.4]}, "doubts": ["A single product has to lose its energy in collisions, so at a reactor's low pressure the rate can be far lower, or the product may fall apart in another way.", "Some of these results are doubtful; see the notes after them."], "notes_on_the_results": {"doubts": ["The singlet saddle mixes spins (⟨S²⟩ is 0.40 in ωB97M-V, for 0), so one determinant describes it poorly, and nothing was projected out.", "A complex mixes spins (⟨S²⟩ is 0.85 in ωB97M-V, for 0), so one determinant describes it poorly, and nothing was projected out.", "On the potential the singlet saddle's descent towards the products stops in a strained form, about 55 kJ/mol over them. The way between the two wasn't sought, so the barrier may be higher.", "A stage of the singlet path has no saddle in DFT, and its rate takes that stage to be no bottleneck.", "On the potential the triplet saddle's descent towards the products stops in a strained form, about 70 kJ/mol over them. The way between the two wasn't sought, so the barrier may be higher.", "The rate is the singlet path's, which the products in their lowest spins can reach only by a change of spin. That crossing wasn't calculated, and can make it far slower, unless they can first form in that spin at little cost."]}, "run_times": ["search over shapes, conformers and spins, with the learned potential OrbMol-v2, 3 runs (4 to 9 atoms): 12 to 44 s each on 4 vCPUs (AMD EPYC).", "ωB97X-D3(BJ) relaxations and vibrations, and single points in four functionals, in PySCF, 2 runs (5 atoms): 191 to 1,545 s each on 8 vCPUs (AMD EPYC, Intel Xeon).", "ωB97X-D3(BJ) relaxations and vibrations, and single points in four functionals, in PySCF (4 atoms): 16 s on 4 vCPUs (AMD EPYC).", "ωB97X-D3(BJ) relaxations and vibrations, and single points in four functionals, in PySCF (9 atoms): 2,397 s on 16 vCPUs (AMD EPYC).", "search for a reaction's path, with the learned potential OrbMol-v2, 4 runs (9 atoms): 123 to 364 s each on 16 vCPUs (AMD EPYC, Intel Xeon).", "ωB97X-D3(BJ) saddle search and vibrations, and single points in four functionals, in PySCF, 4 runs (9 atoms): 1,762 to 13,798 s each on 8 vCPUs (AMD EPYC, Intel Xeon).", "ωB97X-D3(BJ) relaxation of a complex, its vibrations, and single points in four functionals, in PySCF (9 atoms): 1,406 s on 8 vCPUs (AMD EPYC).", "CCSD(T) in a triple-zeta basis, and MP2 in that and a quadruple-zeta one, in PySCF, 3 runs (9 atoms): 7,379 to 8,689 s each on 16 vCPUs (AMD EPYC).", "CCSD(T) in a triple-zeta basis, and MP2 in that and a quadruple-zeta one, in PySCF (5 atoms): 278 s on 8 vCPUs (AMD EPYC).", "CCSD(T) in a triple-zeta basis, and MP2 in that and a quadruple-zeta one, in PySCF (4 atoms): 8 s on 4 vCPUs (AMD EPYC)."]}